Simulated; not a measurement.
{"formula": "Ni5Al3Ge2", "space_group": "Cmcm", "property": "plasma frequency and Fermi velocity", "method": {"name": "r²SCAN", "program": "The DFT code and BoltzTraP2 26.3.1", "known_error": "In our tests on 28 metals, its plasma frequencies missed the measured ones by 13% in the median and were mostly too high, most of all in the magnets Fe and FeSn, at 1.7 and 2.6 times the measured."}, "notes": ["BoltzTraP2 interpolated the bands from 372 irreducible k-points. The sums over the Fermi surface are at 300 K, without spin–orbit coupling. The plasma frequency is Drude's, unscreened. All electrons are taken to have one mean free path λ, which isn't calculated. Correlations that make electrons heavier are left out."], "values": {"plasma_frequency_eV": 4.47, "rms_fermi_velocity_1e5_m_per_s": 5.33, "resistivity_times_mean_free_path_1e-16_ohm_m2": 14.1, "lowest_plasma_frequency_eV": 2.9, "highest_plasma_frequency_eV": 6.1, "resistivity_times_mean_free_path_along_best_axis_1e-16_ohm_m2": 8.52, "resistivity_times_mean_free_path_along_worst_axis_1e-16_ohm_m2": 28.4}, "structure": {"cell": {"a": 3.865, "b": 12.003, "c": 10.923}, "sites": [["Ni", "4c", 0, 0.3377, 0.25], ["Ni", "8f", 0, 0.1587, 0.1312], ["Ni", "8f", 0, 0.4826, 0.6311], ["Al", "4a", 0, 0, 0], ["Al", "8f", 0, 0.3315, 0.0191], ["Ge", "4c", 0, 0.7101, 0.25], ["Ge", "4c", 0, 0.9607, 0.25]], "relaxed_in": "r²SCAN", "starting_structure": "a guess, made by putting other elements into another crystal's structure, and relaxing or resizing it with learned potentials"}, "ground_state": {"method": "r²SCAN", "program": "dft", "energy_above_hull_meV_per_atom": 39, "magnetic_order": "none"}, "notes_on_the_results": {"notes": ["The plasma frequency is 6.10 eV along a, 3.77 along b and 2.90 along c, with a root mean square of 4.47. On their own k-mesh, these sums have 0.34 states per eV and atom at the Fermi level.", "The resistivity times λ is 8.52 × 10⁻¹⁶ Ω m² along a, 16.8 along b and 28.4 along c, with a harmonic mean of 14.1."]}, "run_times": {"this_property": ["r²SCAN single point with band energies, 5 runs (20 atoms, 180 k-points): from 13 s (bands at 66 k-points) to 89 s (bands at 320 k-points) on 16 vCPUs, summing to 4.1 min.", "BoltzTraP2, band interpolation and Boltzmann transport, 3 runs (20 atoms): from 5 s (11 bands, 66 irreducible k-points) to 9 s (12 bands, 372 irreducible k-points) on 4 vCPUs (AMD EPYC), summing to 22 s.", "Together these used 67 vCPU-minutes."]}}